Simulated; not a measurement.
{"series": "OH replaced by Br, on hydroxylated MgO(111), with 13.1 bridging OH per nm²", "what_changes": "the coverage", "about": "These values are gathered from the members' own records, and the series may have further members that aren't given here. A pair of members is compared in the methods that have both. The methods disagree on it if two put it in opposite orders, each by more than any stated margin, and it's otherwise too close to tell if one is within that margin. Signs are counted likewise. A percentage is null where the mean size is within the margin. Agreement between methods doesn't show that they're right.", "quantities": [{"quantity": "the mean energy of OH(surface) + HBr(g) → Br(surface) + H₂O(g), in eV", "methods_and_checks": ["r²SCAN+rVV10, on the lowest structures that a search on learned potentials and DFT's relaxations found. A mean or a change counts from the starting surface. RPBE, rev-vdW-DF2 and HSE06 are single points on the r²SCAN+rVV10 structures and lattice, and of those only rev-vdW-DF2 has dispersion. The cell keeps the untreated lattice, so a modified layer can be strained. Energies have no zero-point, thermal or spin–orbit terms, and none is a barrier. These values haven't been checked against measurements."], "members": [{"member": "1.1 per nm², or 1/12 for each (1×1) cell of the unreconstructed face", "note": "The added atoms lie on the surface, and break none of its back bonds.", "r²SCAN+rVV10": -0.4, "RPBE": -0.3, "rev-vdW-DF2": -0.37, "HSE06": -0.44}, {"member": "3.3 per nm², or 1/4 for each (1×1) cell of the unreconstructed face", "note": "The added atoms lie on the surface, and break none of its back bonds.", "r²SCAN+rVV10": -0.11, "RPBE": 0.04, "rev-vdW-DF2": -0.06, "HSE06": -0.1}, {"member": "6.6 per nm², or 1/2 for each (1×1) cell of the unreconstructed face", "note": "Back bonds broken in the cell, besides those of the atoms that were exchanged: 3. Added atoms that lie beneath a neighbour: 2. Atoms other than H, N, O, S and halogens that lie over 1.2 Å from the starting places that they best match: 1 Mg (up to 3.9 Å; 1 lifted by over 1.5 Å, and at most 3.4). New bonds to the starting surface's terminal groups aren't counted, though those can take part.", "r²SCAN+rVV10": 0.31, "RPBE": 0.2, "rev-vdW-DF2": 0.27, "HSE06": 0.25}, {"member": "9.8 per nm², or 3/4 for each (1×1) cell of the unreconstructed face", "note": "Back bonds broken in the cell, besides those of the atoms that were exchanged: 7. Added atoms that lie beneath a neighbour: 2. Atoms other than H, N, O, S and halogens that lie over 1.2 Å from the starting places that they best match: 3 Mg (up to 4.3 Å; 2 lifted by over 1.5 Å, and at most 4.2). New bonds among the surface's own atoms: 1 Mg–O. New bonds to the starting surface's terminal groups aren't counted, though those can take part.", "r²SCAN+rVV10": 0.39, "RPBE": 0.19, "rev-vdW-DF2": 0.33, "HSE06": 0.31}, {"member": "13.1 per nm², or 1 for each (1×1) cell of the unreconstructed face", "note": "Back bonds broken in the cell, besides those of the atoms that were exchanged: 12. Added atoms that lie beneath a neighbour: 3. Atoms other than H, N, O, S and halogens that lie over 1.2 Å from the starting places that they best match: 6 Mg (up to 5.1 Å; 3 lifted by over 1.5 Å, and at most 5.0). New bonds among the surface's own atoms: 3 Mg–O. New bonds to the starting surface's terminal groups aren't counted, though those can take part.", "r²SCAN+rVV10": 0.39, "RPBE": 0.18, "rev-vdW-DF2": 0.33, "HSE06": 0.31}], "agreement": {"margin": 0.03, "all methods": {"on_each_member's_sign": {"agree": 4, "disagree": 1}, "on_each_pair's_order": {"agree": 7, "disagree": 0, "too_close_to_tell": 3}}, "RPBE against r²SCAN+rVV10": {"on_each_member's_sign": {"agree": 4, "disagree": 1}, "on_each_pair's_order": {"agree": 7, "disagree": 0, "too_close_to_tell": 3}, "mean_difference": -0.054, "mean_absolute_difference_as_percent_of_the_mean_size": 48.1, "mean_absolute_difference_in_changes_between_members_as_percent_of_their_mean_size": 49.0}, "rev-vdW-DF2 against r²SCAN+rVV10": {"on_each_member's_sign": {"agree": 5, "disagree": 0}, "on_each_pair's_order": {"agree": 9, "disagree": 0, "too_close_to_tell": 1}, "mean_difference": -0.016, "mean_absolute_difference_as_percent_of_the_mean_size": 15.0, "mean_absolute_difference_in_changes_between_members_as_percent_of_their_mean_size": 14.9}, "HSE06 against r²SCAN+rVV10": {"on_each_member's_sign": {"agree": 5, "disagree": 0}, "on_each_pair's_order": {"agree": 9, "disagree": 0, "too_close_to_tell": 1}, "mean_difference": -0.05, "mean_absolute_difference_as_percent_of_the_mean_size": 16.9, "mean_absolute_difference_in_changes_between_members_as_percent_of_their_mean_size": 10.6}}}, {"quantity": "the rise of the vacuum level over the slab's inside, in eV", "methods_and_checks": [{"for": ["1.1 per nm², or 1/12 for each (1×1) cell of the unreconstructed face", "3.3 per nm², or 1/4 for each (1×1) cell of the unreconstructed face"], "about": "r²SCAN+rVV10, on the lowest structures that a search on learned potentials and DFT's relaxations found. A mean or a change counts from the starting surface. RPBE, rev-vdW-DF2 and HSE06 are single points on the r²SCAN+rVV10 structures and lattice, and of those only rev-vdW-DF2 has dispersion. The cell keeps the untreated lattice, so a modified layer can be strained. Energies have no zero-point, thermal or spin–orbit terms, and none is a barrier. These values haven't been checked against measurements."}, {"for": ["6.6 per nm², or 1/2 for each (1×1) cell of the unreconstructed face", "9.8 per nm², or 3/4 for each (1×1) cell of the unreconstructed face", "13.1 per nm², or 1 for each (1×1) cell of the unreconstructed face"], "about": "r²SCAN+rVV10, on the lowest structures that a search on learned potentials and DFT's relaxations found. A mean or a change counts from the starting surface. RPBE, rev-vdW-DF2 and HSE06 are single points on the r²SCAN+rVV10 structures and lattice, and of those only rev-vdW-DF2 has dispersion. The cell keeps the untreated lattice, so a modified layer can be strained. Energies have no zero-point, thermal or spin–orbit terms, and none is a barrier. These values haven't been checked against measurements. A rebuilt layer's shift of levels depends on the structure that its search ended in, which all the methods share. In 76 such layers a second search moved it by a mean 22% (0.24 eV) in r²SCAN+rVV10, and by up to 2 eV, with a change of sign. It moved 78 plain overlayers' shifts by a mean 4%, and seven of those by 0.05 to 0.5 eV."}], "members": [{"member": "1.1 per nm², or 1/12 for each (1×1) cell of the unreconstructed face", "r²SCAN+rVV10": 1.37, "RPBE": 1.32, "rev-vdW-DF2": 1.32, "HSE06": 1.39}, {"member": "3.3 per nm², or 1/4 for each (1×1) cell of the unreconstructed face", "r²SCAN+rVV10": 2.92, "RPBE": 2.8, "rev-vdW-DF2": 2.82, "HSE06": 2.96}, {"member": "6.6 per nm², or 1/2 for each (1×1) cell of the unreconstructed face", "r²SCAN+rVV10": 4.46, "RPBE": 4.3, "rev-vdW-DF2": 4.29, "HSE06": 4.54}, {"member": "9.8 per nm², or 3/4 for each (1×1) cell of the unreconstructed face", "r²SCAN+rVV10": 4.32, "RPBE": 4.16, "rev-vdW-DF2": 4.15, "HSE06": 4.39}, {"member": "13.1 per nm², or 1 for each (1×1) cell of the unreconstructed face", "r²SCAN+rVV10": 3.87, "RPBE": 3.7, "rev-vdW-DF2": 3.73, "HSE06": 3.93}], "agreement": {"margin": 0.03, "all methods": {"on_each_member's_sign": {"agree": 5, "disagree": 0}, "on_each_pair's_order": {"agree": 10, "disagree": 0}}, "RPBE against r²SCAN+rVV10": {"on_each_member's_sign": {"agree": 5, "disagree": 0}, "on_each_pair's_order": {"agree": 10, "disagree": 0}, "mean_difference": -0.132, "mean_absolute_difference_as_percent_of_the_mean_size": 3.9, "mean_absolute_difference_in_changes_between_members_as_percent_of_their_mean_size": 3.7}, "rev-vdW-DF2 against r²SCAN+rVV10": {"on_each_member's_sign": {"agree": 5, "disagree": 0}, "on_each_pair's_order": {"agree": 10, "disagree": 0}, "mean_difference": -0.126, "mean_absolute_difference_as_percent_of_the_mean_size": 3.7, "mean_absolute_difference_in_changes_between_members_as_percent_of_their_mean_size": 4.1}, "HSE06 against r²SCAN+rVV10": {"on_each_member's_sign": {"agree": 5, "disagree": 0}, "on_each_pair's_order": {"agree": 10, "disagree": 0}, "mean_difference": 0.054, "mean_absolute_difference_as_percent_of_the_mean_size": 1.6, "mean_absolute_difference_in_changes_between_members_as_percent_of_their_mean_size": 2.0}}}, {"quantity": "the energy to take off MgBr₂(g), in eV", "methods_and_checks": ["r²SCAN+rVV10. Each value is one local removal from the lowest structure that a search found, with ligands from within 5 Å. What stays behind was only relaxed, so a value is an upper bound, and can jump by several eV between members with the atom that was within reach and how well its hole heals. All the methods share those structures, so their agreement doesn't make such a jump a trend in etching. None has been checked against a measurement. RPBE, rev-vdW-DF2 and HSE06 are single points on the r²SCAN+rVV10 structures and lattice, and of those only rev-vdW-DF2 has dispersion. The cell keeps the untreated lattice, so a modified layer can be strained. Energies have no zero-point, thermal or spin–orbit terms, and none is a barrier."], "members": [{"member": "3.3 per nm², or 1/4 for each (1×1) cell of the unreconstructed face", "note": "Bonds cut: 5 Mg–O and 5 Mg–Br. It had 1 of its 2 ligands, and took 1 from other atoms.", "r²SCAN+rVV10": 5.54, "RPBE": 2.8, "rev-vdW-DF2": 4.7, "HSE06": 4.45}, {"member": "6.6 per nm², or 1/2 for each (1×1) cell of the unreconstructed face", "note": "Bonds cut: 2 Mg–Br. It had 2 of its 2 ligands already.", "r²SCAN+rVV10": 1.89, "RPBE": 0.9, "rev-vdW-DF2": 1.7, "HSE06": 1.36}, {"member": "9.8 per nm², or 3/4 for each (1×1) cell of the unreconstructed face", "note": "Bonds cut: 3 Mg–Br. It had 2 of its 2 ligands already.", "r²SCAN+rVV10": 2.03, "RPBE": 1.01, "rev-vdW-DF2": 1.81, "HSE06": 1.47}, {"member": "13.1 per nm², or 1 for each (1×1) cell of the unreconstructed face", "note": "Bonds cut: 4 Mg–Br. It had 2 of its 2 ligands already.", "r²SCAN+rVV10": 2.66, "RPBE": 1.24, "rev-vdW-DF2": 2.31, "HSE06": 1.97}], "agreement": {"margin": 0.03, "all methods": {"on_each_member's_sign": {"agree": 4, "disagree": 0}, "on_each_pair's_order": {"agree": 6, "disagree": 0}}, "RPBE against r²SCAN+rVV10": {"on_each_member's_sign": {"agree": 4, "disagree": 0}, "on_each_pair's_order": {"agree": 6, "disagree": 0}, "mean_difference": -1.54, "mean_absolute_difference_as_percent_of_the_mean_size": 50.9, "mean_absolute_difference_in_changes_between_members_as_percent_of_their_mean_size": 48.8}, "rev-vdW-DF2 against r²SCAN+rVV10": {"on_each_member's_sign": {"agree": 4, "disagree": 0}, "on_each_pair's_order": {"agree": 6, "disagree": 0}, "mean_difference": -0.4, "mean_absolute_difference_as_percent_of_the_mean_size": 13.2, "mean_absolute_difference_in_changes_between_members_as_percent_of_their_mean_size": 18.0}, "HSE06 against r²SCAN+rVV10": {"on_each_member's_sign": {"agree": 4, "disagree": 0}, "on_each_pair's_order": {"agree": 6, "disagree": 0}, "mean_difference": -0.717, "mean_absolute_difference_as_percent_of_the_mean_size": 23.7, "mean_absolute_difference_in_changes_between_members_as_percent_of_their_mean_size": 15.6}}}]}